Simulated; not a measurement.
{"formula": "Ca2In3", "space_group": "Fdd2", "property": "orbital make-up of the electronic states", "method": {"name": "r²SCAN, with Löwdin's projections of the states", "program": "our DFT code", "known_error": "In our tests on 61 crystals, our DFT code and VASP agreed within 0.05 eV on a centre and 1 point on a share nine times in ten, but another choice of orbitals often changes a share by 10 to 60% of itself, and typically moves a centre by 0.1 eV, or by 0.3 for an early metal's d and 0.7 for a metal's p."}, "notes": ["Our DFT code projects the states on free atoms' orbitals, made orthogonal by Löwdin's method, and our own script averages over energy, so counts and shares are approximate.", "A shell's centre is the mean energy of the middle 80% of its filled states, over all its element's atoms, and its marks are the means around their 10% and 90% points. Its count includes its share of the bonds, so a formally empty shell has one too.", "Energies are from the Fermi level, and states are counted down to −17 eV. A shell may have gaps between its marks, so its centre is a mean and needn't be a level. Weight in a distant band can pull a mark far out, and the centre too.", "Densities of states are of both spins, and are converged to about 5%, except beside narrow peaks and in dips. Those at the Fermi level are averaged over about 0.1 eV, so beside a steep edge they take in its tail.", "The rest of the states lies in shells that aren't named, such as most elements' outer s, or in no orbital, as between the atoms. Most metals' empty p shells aren't projected on, so their neighbours' counts and shares take in part of that weight.", "The empty d shell of Ca is projected on for the shares, and not for the counts.", "The d shell of Ca is wide enough to take in part of the neighbours' states, so its weight at the Fermi level can be too high.", "These states are calculated without spin–orbit coupling, which would split In 5p."], "values": {"filled_shells": {"In 5s": {"electrons_per_atom": 1.3, "centre_eV": -5.2, "lower_mark_eV": -7.9, "upper_mark_eV": -1.7}, "In 5p": {"electrons_per_atom": 2.5, "centre_eV": -2.11, "lower_mark_eV": -6.0, "upper_mark_eV": -0.4}}, "states_at_the_fermi_level_per_eV_per_atom": 0.39, "mean_states_per_eV_per_atom_in_ranges_from_the_fermi_level": {"−1.5 to 0 eV": 0.58, "−0.3 to 0 eV": 0.5, "0 to 0.3 eV": 0.3, "0 to 1.5 eV": 0.49}, "shares_at_the_fermi_level_percent": {"In 5p": 56, "Ca 3d": 35, "In 5s": 5, "the rest": 4}, "states_at_the_fermi_level_per_eV_per_atom_of_its_element": {"Ca 3d": 0.34, "In 5s": 0.035, "In 5p": 0.36}}, "structure": {"cell": {"a": 10.978, "b": 16.061, "c": 6.427}, "sites": [["Ca", "16b", 0.075, 0.1964, 0], ["In", "8a", 0, 0, 0.1678], ["In", "16b", 0.0684, 0.1195, 0.5161]], "relaxed_in": "r²SCAN", "starting_structure": "a guess, made by putting other elements into a known structure and scaling its cell"}, "ground_state": {"method": "r²SCAN", "program": "our DFT code", "energy_above_hull_meV_per_atom": 60, "magnetic_order": "none"}, "notes_on_the_results": {"notes": ["Within 1.5 eV of the Fermi level the density of states, per eV and atom and averaged over about 0.1 eV, is highest (0.71) at −0.65 eV. It stays above half of that from −2.58 to +0.08 eV, which reaches beyond those 1.5 eV. Within 1.5 eV of the Fermi level it is lowest (0.26) at +0.25 eV."]}, "run_times": {"this_property": ["Our DFT code, r²SCAN single point with density of states, 2 runs (10 atoms, 7×7×7 k-mesh, 13×13×13 k-mesh for the density of states): 86 to 88 s each on 16 vCPUs (AMD EPYC).", "Of these, the runs added for the analysis of the shells (methods run: r²SCAN) used 23 vCPU-minutes.", "Of these, the runs added for the analysis of the Fermi level (methods run: r²SCAN) used 23 vCPU-minutes.", "A calculation may also rest on runs that weren't added for it."]}}